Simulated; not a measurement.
{"material": "P6₃/mmc WS₂(0001) on Cmce KO(111)", "family": "junctions of semiconductors and insulators", "design": {"substrate": "KO", "film": "WS2", "fit": 1}, "method": "One abrupt interface between two stoichiometric slabs in vacuum, at 0 K, with the film strained to the substrate. Indices are on the axes of each space group's standard setting. Each crystal was relaxed beforehand in r²SCAN+rVV10 in VASP. The learned potential PET-MAD ranked its faces and endings, and with D3 chose the arrangement, and but for magnetic metals and some other magnets set the film's thinning and inner displacements and each slab's far face, which DFT holds as they are. r²SCAN+rVV10 in our DFT code (PAW, 480 eV, dipole correction) relaxed up to 6 Å on each side of the interface, and the same atoms of each slab alone, for up to three pairs of endings. The values are those of the pair with the highest work of separation less the cost of its two cuts, which is the potential's less what the bare slabs gain in DFT. Band edges are those of the unstrained bulk crystals in HSE06, plus any spin–orbit shift from r²SCAN in VASP, lined up by the atoms' potentials in each slab's middle, and followed to the interface along any field there.", "check_against_measurements": {"summary": "The valence offsets were compared with published measurements on 103 pairs, whatever face was measured, and the conduction offsets on 40, many of them derived from measured gaps. They were 0.91 and 0.93 eV off (root mean square). Half of the valence offsets were within 0.38 eV, but 19 missed by over 1 eV, and the worst by 3.9 eV. Sorted afterwards, those with a face that is said to be made neutral by a partly filled plane, or with a warning of a field, did no better than predicting no change, and those with a gap of over 6 eV were about 1.2 eV off. The work and the dipole are unchecked. About a fifth of the library was added after this comparison: most of its magnets, ordered alloys and semimetals, every crystal of over 24 atoms, and those with Pr, Nd or a noble gas.", "properties": {"valence offset": {"bar": "missed, with a mean error in a change of 0.92 eV, against a bar of 0.35 and 1.76 for predicting no change", "least_change_taken_as_resolved": "0.95 eV"}, "conduction offset": {"bar": "missed, with a mean error in a change of 0.70 eV, against a bar of 0.35 and 1.42 for predicting no change", "least_change_taken_as_resolved": "0.95 eV"}}}, "warnings": ["Nothing tests how far the two crystals would react in time, or whether this interface could be grown. Other faces, endings or oxygen contents can give very different values."], "caution": "Some of these results are doubtful; see the notes after them.", "substrate": {"formula": "KO", "space_group": "Cmce", "lattice_lengths_A": [6.664, 6.911, 6.423], "face": "(111)", "cells_in_the_ending": 1, "outer_planes_before_relaxing": "K, KO at 0.7 Å, O₂ at 1.3 Å, KO at 1.9 Å", "on_the_relaxed_bare_face": "each element's outermost atom lies at a depth of 0.0 Å for K and 0.6 Å for O", "hse06_gap_eV": 4.24, "r2scan_rvv10_gap_without_spin_orbit_coupling_eV": 2.93, "spin_orbit_coupling_included": false, "bare_ionisation_energy_eV": 3.02, "bare_electron_affinity_eV": -1.21}, "film": {"formula": "WS2", "space_group": "P6_3/mmc", "lattice_lengths_A": [3.167, 3.167, 12.419], "face": "(0001)", "cells_in_the_ending": 1, "outer_planes_before_relaxing": "S, W at 1.6 Å", "on_the_relaxed_bare_face": "each element's outermost atom lies at a depth of 0.0 Å for S and 1.6 Å for W", "note": "The lattice lengths are the unstrained crystal's, and the bare levels the strained film's.", "hse06_gap_eV": 1.5, "r2scan_rvv10_gap_without_spin_orbit_coupling_eV": 1.11, "spin_orbit_coupling_included": true, "bare_ionisation_energy_eV": 5.41, "bare_electron_affinity_eV": 3.9}, "fit": "9 cells of WS₂(0001) on 2 of KO(111), with [2-1-10] along [10-1], in 77.0 Å² and 188 atoms; the film is strained by +1.3% and −2.9% in the plane and +1.0% along its normal", "values": {"valence_offset_eV": -0.2, "conduction_offset_eV": -2.93, "work_of_separation_J_per_m2": 0.32, "shortest_distance_across_A": 3.09, "interface_dipole_eV": 2.19, "alignment": "staggered (type II), with the lower conduction edge in WS₂ and the higher valence edge in KO"}, "standard_errors": {}, "definitions": {"valence_offset_eV": "The film's valence edge less the substrate's.", "conduction_offset_eV": "The film's conduction edge less the substrate's.", "work_of_separation_J_per_m2": "The energy to part the interface into two relaxed slabs, with the film still strained.", "shortest_distance_across_A": "The shortest distance between an atom of the substrate and one of the film.", "interface_dipole_eV": "How far joining raises the film's levels against the substrate's, from where a common vacuum level puts them."}, "search": ["the learned potential PET-MAD, with D3's dispersion, relaxed 32 placings, and has a work of separation of 0.64 J/m² for this one", "KO ends, before relaxing and in one cell of its face, in K, KO at 0.7 Å, O₂ at 1.3 Å, KO at 1.9 Å", "WS₂ ends, before relaxing and in one cell of its face, in S, W at 1.6 Å"], "other_endings": [], "bonding": "shortest distance across 3.09 Å (S–K, the film's atom first); contacts within 1.17 times their covalent radii and 0.7 Å of both atoms' shortest: S–K 11.7 per nm² at 3.09–3.60 Å", "structure": {"cell_A": [[4.625, 8.017, 0.0], [-4.975, 8.017, 0.0], [0.0, 0.0, 56.0]], "symbols": "K K O O O O K K K K O O O O K K K K O O O O K K K K O O O O K K K K O O O O K K K K O O O O K K K K O O O O K K K K O O O O K K K K O O O O K K K K O O O O K K S W S S W S S W S S W S S W S S W S S W S S W S S W S S W S S W S S W S S W S S W S S W S S W S S W S S W S S W S S W S S W S S W S S W S S W S S W S S W S S W S S W S S W S S W S S W S S W S S W S S W S S W S S W S", "substrate_atoms": 80, "positions_from_the_learned_potential_A": [[-1.16, 11.92, 6.83], [2.19, 7.41, 7.35], [1.42, 4.81, 7.39], [-1.15, 9.55, 7.98], [-0.27, 8.33, 8.12], [2.27, 5.03, 8.62], [-3.56, 10.45, 8.65], [-0.28, 14.0, 9.34], [-1.07, 9.03, 10.56], [2.34, 4.49, 11.25], [-3.45, 9.95, 11.26], [3.83, 6.65, 11.78], [-0.08, 5.43, 11.93], [-2.57, 10.15, 12.46], [1.42, 7.58, 12.47], [0.01, 3.06, 13.17], [-1.06, 14.17, 14.39], [-2.47, 9.64, 15.09], [1.52, 7.08, 15.1], [-0.97, 11.79, 15.63], [0.09, 2.56, 15.78], [2.4, 7.28, 16.31], [1.6, 4.71, 16.31], [-4.79, 8.2, 17.01], [-0.89, 11.3, 18.24], [2.5, 6.77, 18.93], [1.7, 4.2, 18.94], [-0.79, 8.92, 19.47], [0.08, 7.71, 19.58], [-2.39, 12.42, 20.12], [-3.22, 9.87, 20.2], [0.22, 5.33, 20.87], [-0.81, 8.3, 22.11], [-2.32, 11.92, 22.88], [-3.19, 9.26, 22.76], [-0.77, 14.04, 23.28], [0.26, 4.79, 23.41], [-2.3, 9.5, 23.92], [1.67, 6.97, 24.33], [0.27, 2.28, 24.66], [-0.99, 3.9, 6.83], [-2.61, 7.41, 7.35], [1.24, 12.83, 7.39], [3.65, 9.55, 7.98], [-0.09, 0.32, 8.12], [-2.53, 5.03, 8.62], [1.24, 10.45, 8.65], [-0.1, 5.98, 9.34], [3.73, 9.03, 10.56], [-2.46, 4.49, 11.25], [1.35, 9.95, 11.26], [-0.97, 6.65, 11.78], [-0.26, 13.44, 11.93], [2.23, 10.15, 12.46], [-3.38, 7.58, 12.47], [-0.16, 11.07, 13.17], [-0.89, 6.15, 14.39], [2.33, 9.64, 15.09], [-3.28, 7.08, 15.1], [-0.79, 3.78, 15.63], [-0.08, 10.57, 15.78], [-2.4, 7.28, 16.31], [1.42, 12.73, 16.31], [0.01, 8.2, 17.01], [-0.71, 3.28, 18.24], [-2.3, 6.77, 18.93], [1.52, 12.22, 18.94], [4.01, 8.92, 19.47], [-4.72, 7.71, 19.58], [-2.21, 4.41, 20.12], [1.57, 9.87, 20.2], [0.04, 13.35, 20.88], [3.99, 8.31, 22.1], [-2.15, 3.91, 22.87], [1.58, 9.3, 22.74], [-0.59, 5.99, 23.27], [0.08, 12.84, 23.43], [2.46, 9.51, 23.92], [-3.1, 6.92, 24.46], [0.09, 10.47, 24.67], [-4.66, 7.97, 49.17], [0.0, 14.2, 47.6], [-4.67, 7.98, 46.03], [-0.01, 14.2, 42.97], [-4.68, 7.97, 41.4], [-0.01, 14.2, 39.83], [-4.68, 7.97, 36.7], [-0.01, 14.19, 35.13], [-4.68, 7.97, 33.56], [-0.02, 14.2, 30.51], [-4.69, 7.97, 28.93], [-0.02, 14.2, 27.36], [-1.58, 13.32, 49.17], [-1.54, 11.53, 47.6], [-1.58, 13.32, 46.03], [-1.55, 11.53, 42.97], [-1.6, 13.32, 41.4], [-1.55, 11.53, 39.83], [-1.59, 13.31, 36.7], [-1.55, 11.52, 35.13], [-1.6, 13.31, 33.56], [-1.56, 11.53, 30.51], [-1.6, 13.32, 28.94], [-1.57, 11.53, 27.36], [-3.12, 10.65, 49.17], [-3.08, 8.86, 47.6], [-3.12, 10.65, 46.03], [-3.09, 8.86, 42.97], [-3.14, 10.65, 41.4], [-3.09, 8.85, 39.83], [-3.14, 10.64, 36.7], [-3.09, 8.85, 35.13], [-3.14, 10.64, 33.56], [-3.11, 8.86, 30.51], [-3.15, 10.65, 28.94], [-3.11, 8.86, 27.37], [-1.35, 2.63, 49.17], [3.32, 8.86, 47.6], [-1.35, 2.63, 46.03], [3.31, 8.86, 42.97], [-1.36, 2.63, 41.4], [3.31, 8.85, 39.83], [-1.36, 2.62, 36.7], [3.31, 8.85, 35.13], [-1.36, 2.62, 33.56], [3.3, 8.86, 30.51], [-1.38, 2.63, 28.94], [3.3, 8.86, 27.36], [1.74, 7.97, 49.17], [1.78, 6.18, 47.6], [1.73, 7.98, 46.03], [1.76, 6.18, 42.97], [1.72, 7.97, 41.4], [1.77, 6.18, 39.83], [1.72, 7.97, 36.7], [1.76, 6.18, 35.13], [1.72, 7.97, 33.56], [1.76, 6.19, 30.51], [1.71, 7.98, 28.94], [1.75, 6.18, 27.39], [0.19, 5.3, 49.17], [0.24, 3.51, 47.6], [0.19, 5.3, 46.03], [0.22, 3.51, 42.97], [0.18, 5.3, 41.4], [0.22, 3.51, 39.83], [0.18, 5.29, 36.7], [0.22, 3.5, 35.13], [0.18, 5.29, 33.56], [0.21, 3.51, 30.51], [0.16, 5.31, 28.95], [0.21, 3.53, 27.4], [-3.01, 5.3, 49.17], [1.66, 11.53, 47.6], [-3.01, 5.3, 46.03], [1.65, 11.53, 42.97], [-3.02, 5.3, 41.4], [1.65, 11.53, 39.83], [-3.02, 5.29, 36.7], [1.65, 11.52, 35.13], [-3.02, 5.29, 33.56], [1.63, 11.53, 30.5], [-3.03, 5.31, 28.93], [1.64, 11.53, 27.36], [0.08, 10.65, 49.17], [0.12, 8.86, 47.6], [0.08, 10.65, 46.03], [0.11, 8.86, 42.97], [0.06, 10.65, 41.4], [0.11, 8.85, 39.83], [0.06, 10.64, 36.7], [0.11, 8.85, 35.13], [0.06, 10.64, 33.56], [0.09, 8.86, 30.5], [0.05, 10.65, 28.93], [0.1, 8.84, 27.37], [-1.46, 7.97, 49.17], [-1.42, 6.18, 47.6], [-1.47, 7.98, 46.03], [-1.44, 6.18, 42.97], [-1.48, 7.97, 41.4], [-1.43, 6.18, 39.83], [-1.48, 7.97, 36.7], [-1.44, 6.18, 35.13], [-1.48, 7.97, 33.56], [-1.46, 6.19, 30.51], [-1.5, 7.97, 28.93], [-1.44, 6.18, 27.36]], "relaxed_positions_A": [[-1.16, 11.92, 6.83], [2.19, 7.41, 7.35], [1.42, 4.81, 7.39], [-1.15, 9.55, 7.98], [-0.27, 8.33, 8.12], [2.27, 5.03, 8.62], [-3.56, 10.45, 8.65], [-0.28, 14.0, 9.34], [-1.07, 9.03, 10.56], [2.34, 4.49, 11.25], [-3.45, 9.95, 11.26], [3.83, 6.65, 11.78], [-0.08, 5.43, 11.93], [-2.57, 10.15, 12.46], [1.42, 7.58, 12.47], [0.01, 3.06, 13.17], [-1.06, 14.17, 14.39], [-2.47, 9.64, 15.09], [1.52, 7.08, 15.1], [-0.97, 11.79, 15.63], [0.09, 2.56, 15.78], [2.4, 7.28, 16.31], [1.6, 4.71, 16.31], [-4.79, 8.2, 17.01], [-0.89, 11.3, 18.24], [2.5, 6.77, 18.93], [1.7, 4.2, 18.94], [-0.79, 8.92, 19.47], [0.08, 7.71, 19.61], [-2.4, 12.42, 20.14], [-3.21, 9.86, 20.16], [0.19, 5.33, 20.83], [-0.78, 8.33, 22.07], [-2.31, 11.94, 22.8], [-3.17, 9.26, 22.78], [-0.76, 14.06, 23.29], [0.26, 4.82, 23.43], [-2.25, 9.55, 23.92], [1.73, 6.98, 24.19], [0.28, 2.36, 24.56], [-0.99, 3.9, 6.83], [-2.61, 7.41, 7.35], [1.24, 12.83, 7.39], [3.65, 9.55, 7.98], [-0.09, 0.32, 8.12], [-2.53, 5.03, 8.62], [1.24, 10.45, 8.65], [-0.1, 5.98, 9.34], [3.73, 9.03, 10.56], [-2.46, 4.49, 11.25], [1.35, 9.95, 11.26], [-0.97, 6.65, 11.78], [-0.26, 13.44, 11.93], [2.23, 10.15, 12.46], [-3.38, 7.58, 12.47], [-0.16, 11.07, 13.17], [-0.89, 6.15, 14.39], [2.33, 9.64, 15.09], [-3.28, 7.08, 15.1], [-0.79, 3.78, 15.63], [-0.08, 10.57, 15.78], [-2.4, 7.28, 16.31], [1.42, 12.73, 16.31], [0.01, 8.2, 17.01], [-0.71, 3.28, 18.24], [-2.3, 6.77, 18.93], [1.52, 12.22, 18.94], [4.01, 8.92, 19.47], [-4.72, 7.71, 19.61], [-2.23, 4.4, 20.14], [1.58, 9.86, 20.16], [0.02, 13.35, 20.84], [4.01, 8.34, 22.06], [-2.14, 3.92, 22.8], [1.6, 9.3, 22.79], [-0.58, 6.01, 23.28], [0.09, 12.87, 23.44], [2.52, 9.54, 23.94], [-3.05, 6.96, 24.25], [0.11, 10.48, 24.6], [-4.69, 8.0, 49.26], [-0.02, 14.23, 47.69], [-4.69, 8.0, 46.12], [-0.04, 14.23, 43.06], [-4.71, 8.0, 41.49], [-0.04, 14.23, 39.92], [-4.7, 7.99, 36.79], [-0.04, 14.22, 35.22], [-4.71, 7.99, 33.65], [-0.02, 14.2, 30.53], [-4.69, 7.98, 28.96], [-0.02, 14.2, 27.38], [-1.61, 13.35, 49.26], [-1.56, 11.56, 47.69], [-1.61, 13.35, 46.12], [-1.58, 11.56, 43.06], [-1.62, 13.35, 41.49], [-1.58, 11.55, 39.92], [-1.62, 13.34, 36.79], [-1.58, 11.55, 35.22], [-1.62, 13.34, 33.65], [-1.56, 11.53, 30.53], [-1.6, 13.32, 28.96], [-1.57, 11.53, 27.38], [-3.15, 10.67, 49.26], [-3.11, 8.88, 47.69], [-3.15, 10.68, 46.12], [-3.12, 8.88, 43.06], [-3.16, 10.67, 41.49], [-3.12, 8.88, 39.92], [-3.16, 10.67, 36.79], [-3.12, 8.88, 35.22], [-3.16, 10.67, 33.65], [-3.11, 8.85, 30.54], [-3.14, 10.64, 28.96], [-3.11, 8.86, 27.38], [-1.37, 2.66, 49.26], [3.29, 8.88, 47.69], [-1.38, 2.66, 46.12], [3.28, 8.88, 43.06], [-1.39, 2.66, 41.49], [3.28, 8.88, 39.92], [-1.39, 2.65, 36.79], [3.28, 8.88, 35.22], [-1.39, 2.65, 33.65], [3.3, 8.86, 30.54], [-1.38, 2.63, 28.96], [3.3, 8.86, 27.38], [1.71, 8.0, 49.26], [1.75, 6.21, 47.69], [1.71, 8.0, 46.12], [1.74, 6.21, 43.06], [1.69, 8.0, 41.49], [1.74, 6.21, 39.92], [1.7, 7.99, 36.79], [1.74, 6.2, 35.22], [1.69, 7.99, 33.65], [1.76, 6.18, 30.54], [1.72, 7.98, 28.96], [1.75, 6.18, 27.39], [0.17, 5.33, 49.26], [0.21, 3.54, 47.69], [0.17, 5.33, 46.12], [0.2, 3.54, 43.06], [0.15, 5.33, 41.49], [0.2, 3.54, 39.92], [0.15, 5.32, 36.79], [0.2, 3.53, 35.22], [0.15, 5.32, 33.65], [0.21, 3.51, 30.54], [0.16, 5.31, 28.97], [0.21, 3.53, 27.41], [-3.03, 5.33, 49.26], [1.64, 11.56, 47.69], [-3.03, 5.33, 46.12], [1.62, 11.56, 43.06], [-3.05, 5.33, 41.49], [1.62, 11.55, 39.92], [-3.05, 5.32, 36.79], [1.62, 11.55, 35.22], [-3.05, 5.32, 33.65], [1.63, 11.53, 30.53], [-3.03, 5.3, 28.96], [1.65, 11.53, 27.38], [0.05, 10.67, 49.26], [0.09, 8.88, 47.69], [0.05, 10.68, 46.12], [0.08, 8.88, 43.06], [0.04, 10.67, 41.49], [0.08, 8.88, 39.92], [0.04, 10.67, 36.79], [0.08, 8.88, 35.22], [0.04, 10.67, 33.65], [0.1, 8.86, 30.53], [0.05, 10.65, 28.95], [0.1, 8.84, 27.39], [-1.49, 8.0, 49.26], [-1.45, 6.21, 47.69], [-1.49, 8.0, 46.12], [-1.46, 6.21, 43.06], [-1.51, 8.0, 41.49], [-1.46, 6.21, 39.92], [-1.5, 7.99, 36.79], [-1.46, 6.2, 35.22], [-1.51, 7.99, 33.65], [-1.45, 6.19, 30.54], [-1.5, 7.98, 28.96], [-1.45, 6.18, 27.38]], "largest_force_eV_per_A": 0.013}, "notes_on_the_results": {"warnings": ["The joined cell has next to no gap in r²SCAN, so the offsets depend on how the states there are filled."]}, "run_times": ["structure search with the learned potential PET-MAD and D3 (188 atoms): 286 s on 16 vCPUs (AMD EPYC).", "r²SCAN+rVV10 potentials and edges of a bulk crystal in our DFT code, 2 runs (6 to 8 atoms): 4 to 7 s each on 16 vCPUs (AMD EPYC).", "HSE06 band edges of a bulk crystal in our DFT code, 2 runs (6 to 8 atoms): 7 to 10 s each on 16 vCPUs (AMD EPYC).", "r²SCAN+rVV10 relaxation of a slab in our DFT code, 3 runs (80 to 188 atoms): 61 to 886 s each on 16 vCPUs (Intel Xeon).", "r²SCAN+rVV10 single point of a slab in our DFT code (188 atoms): 486 s on 60 vCPUs (AMD EPYC).", "r²SCAN+rVV10 single point of a slab in our DFT code, 2 runs (80 to 108 atoms): 57 to 130 s each on 16 vCPUs (AMD EPYC)."]}